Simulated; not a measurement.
{"series": "The clean faces of Ni2Si in Pnma (62)", "what_changes": "the face and its ending", "about": "These values are gathered from the members' own records, and the series may have further members that aren't given here. A pair of members is compared in the methods that have both. The methods disagree on it if two put it in opposite orders, each by more than any stated margin, and it's otherwise too close to tell if one is within that margin. Signs are counted likewise. A percentage is null where the mean size is within the margin. Agreement between methods doesn't show that they're right.", "quantities": [{"quantity": "the surface energy, in J/m²", "methods_and_checks": ["Plane-wave PAW DFT, with no Hubbard U or spin–orbit coupling. rev-vdW-DF2 made the structures, and the other functionals are single points on those. Each energy had a search for lower electronic states, and is extrapolated to no smearing. optB88-vdW is close kin to rev-vdW-DF2, so their agreement shows little, and RPBE has no dispersion, which leaves layered and molecular crystals strained or unbound. Each slab is at least 12 Å thick, with the same ending on both sides and its middle held, and was shaken and relaxed in the face's smallest cell, so no larger reconstruction was searched. optB88-vdW and RPBE have spin on a slab only where rev-vdW-DF2 found a moment. Only up to nine faces with the smallest cells were tried, and none whose two sides can't be alike. Surface energies are at the middle of the range of chemical potentials, whose limits are where the film lies beside its neighbours among the solids that were calculated, by each functional's static energies. The indices are those of a cell with sides of 5.016, 3.715 and 7.040 Å. These surface energies and work functions haven't been checked against measurements."], "members": [{"member": "(100), ending 6, whose outer planes as cut, with their depths in Å, are Ni 0.0; Ni 0.6; Si 0.9; Si 1.2", "rev-vdW-DF2": 2.01, "r²SCAN+rVV10": 2.28, "optB88-vdW": 1.81, "RPBE": 1.55}, {"member": "(100), ending 1, whose outer planes as cut, with their depths in Å, are Ni 0.0; Si 0.2; Si 0.6; Ni 0.8", "rev-vdW-DF2": 2.03, "r²SCAN+rVV10": 2.24, "optB88-vdW": 1.88, "RPBE": 1.64}, {"member": "(101), ending 10, whose outer planes as cut, with their depths in Å, are Si 0.0; Ni 0.3; Ni 0.6; Ni 0.7", "rev-vdW-DF2": 2.07, "r²SCAN+rVV10": 2.36, "optB88-vdW": 1.88, "RPBE": 1.6}, {"member": "(102), ending 6, whose outer planes as cut, with their depths in Å, are Ni 0.0; Ni 0.5; Si 0.7; Si 0.8", "rev-vdW-DF2": 2.07, "r²SCAN+rVV10": 2.3, "optB88-vdW": 1.91, "RPBE": 1.65}, {"member": "(102), ending 7, whose outer planes as cut, with their depths in Å, are Ni 0.0; Si 0.2; Si 0.3; Si 0.4", "rev-vdW-DF2": 2.11, "r²SCAN+rVV10": 2.35, "optB88-vdW": 1.95, "RPBE": 1.7}, {"member": "(101), ending 5, whose outer planes as cut, with their depths in Å, are Ni 0.0; Si 0.3; Ni 0.5; Ni 0.6", "rev-vdW-DF2": 2.12, "r²SCAN+rVV10": 2.4, "optB88-vdW": 1.96, "RPBE": 1.65}, {"member": "(101), ending 6, whose outer planes as cut, with their depths in Å, are Si 0.0; Ni 0.2; Ni 0.3; Ni 0.7", "rev-vdW-DF2": 2.12, "r²SCAN+rVV10": 2.37, "optB88-vdW": 1.95, "RPBE": 1.67}, {"member": "(111), ending 7, whose outer planes as cut, with their depths in Å, are Ni 0.0; Si 0.6; Si 0.8; Ni2 1.0", "rev-vdW-DF2": 2.15, "r²SCAN+rVV10": 2.41, "optB88-vdW": 1.96, "RPBE": 1.71}, {"member": "(001), ending 4, whose outer planes as cut, with their depths in Å, are Si 0.0; Ni 0.4; Ni 1.2; Si 1.6", "rev-vdW-DF2": 2.16, "r²SCAN+rVV10": 2.44, "optB88-vdW": 1.98, "RPBE": 1.71}, {"member": "(111), ending 6, whose outer planes as cut, with their depths in Å, are Ni 0.0; Ni 0.2; Si 0.7; Si 0.9", "rev-vdW-DF2": 2.16, "r²SCAN+rVV10": 2.45, "optB88-vdW": 1.97, "RPBE": 1.71}, {"member": "(012), ending 3, whose outer planes as cut, with their depths in Å, are Si 0.0; Si 0.1; Ni 0.4; Ni 0.5", "rev-vdW-DF2": 2.16, "r²SCAN+rVV10": 2.46, "optB88-vdW": 1.99, "RPBE": 1.71}, {"member": "(101), ending 9, whose outer planes as cut, with their depths in Å, are Si 0.0; Si 0.8; Ni 1.1; Ni 1.4", "rev-vdW-DF2": 2.17, "r²SCAN+rVV10": 2.43, "optB88-vdW": 1.98, "RPBE": 1.79}, {"member": "(111), ending 8, whose outer planes as cut, with their depths in Å, are Si 0.0; Si 0.2; Ni2 0.4; Si 0.6", "rev-vdW-DF2": 2.17, "r²SCAN+rVV10": 2.43, "optB88-vdW": 1.98, "RPBE": 1.76}, {"member": "(102), ending 5, whose outer planes as cut, with their depths in Å, are Ni2 0.0; Ni 0.5; Ni 0.9; Si 1.1", "rev-vdW-DF2": 2.2, "r²SCAN+rVV10": 2.48, "optB88-vdW": 2.03, "RPBE": 1.72}, {"member": "(012), ending 2, whose outer planes as cut, with their depths in Å, are Ni 0.0; Ni 0.1; Si 0.3; Si 0.5", "rev-vdW-DF2": 2.2, "r²SCAN+rVV10": 2.51, "optB88-vdW": 2.02, "RPBE": 1.71}, {"member": "(010), whose outer planes as cut, with their depths in Å, are Ni4Si2 0.0; Ni4Si2 1.9; Ni4Si2 3.7; Ni4Si2 5.6", "rev-vdW-DF2": 2.21, "r²SCAN+rVV10": 2.53, "optB88-vdW": 2.04, "RPBE": 1.72}, {"member": "(110), ending 3, whose outer planes as cut, with their depths in Å, are Ni 0.0; Ni 0.4; Si 0.5; Si 0.7", "rev-vdW-DF2": 2.21, "r²SCAN+rVV10": 2.53, "optB88-vdW": 2.03, "RPBE": 1.74}, {"member": "(110), ending 5, whose outer planes as cut, with their depths in Å, are Si 0.0; Si 0.2; Ni 0.4; Ni 0.7", "rev-vdW-DF2": 2.21, "r²SCAN+rVV10": 2.5, "optB88-vdW": 2.02, "RPBE": 1.78}, {"member": "(110), ending 6, whose outer planes as cut, with their depths in Å, are Si 0.0; Ni 0.1; Ni 0.5; Ni 0.8", "rev-vdW-DF2": 2.21, "r²SCAN+rVV10": 2.51, "optB88-vdW": 2.04, "RPBE": 1.73}, {"member": "(102), ending 9, whose outer planes as cut, with their depths in Å, are Si 0.0; Si 0.1; Si 0.2; Ni 0.4", "rev-vdW-DF2": 2.22, "r²SCAN+rVV10": 2.47, "optB88-vdW": 2.05, "RPBE": 1.8}, {"member": "(001), ending 3, whose outer planes as cut, with their depths in Å, are Ni 0.0; Si 0.6; Ni 1.0; Ni 1.9", "rev-vdW-DF2": 2.23, "r²SCAN+rVV10": 2.55, "optB88-vdW": 2.04, "RPBE": 1.75}, {"member": "(100), ending 2, whose outer planes as cut, with their depths in Å, are Si 0.0; Si 0.4; Ni 0.6; Ni 1.2", "rev-vdW-DF2": 2.25, "r²SCAN+rVV10": 2.49, "optB88-vdW": 2.09, "RPBE": 1.85}, {"member": "(100), ending 5, whose outer planes as cut, with their depths in Å, are Ni 0.0; Ni 0.4; Ni 1.1; Si 1.3", "rev-vdW-DF2": 2.25, "r²SCAN+rVV10": 2.58, "optB88-vdW": 2.04, "RPBE": 1.75}, {"member": "(110), ending 4, whose outer planes as cut, with their depths in Å, are Ni 0.0; Si 0.1; Si 0.4; Ni 0.5", "rev-vdW-DF2": 2.25, "r²SCAN+rVV10": 2.56, "optB88-vdW": 2.06, "RPBE": 1.79}, {"member": "(001), ending 6, whose outer planes as cut, with their depths in Å, are Ni 0.0; Si 0.4; Ni 1.0; Ni 1.7", "rev-vdW-DF2": 2.26, "r²SCAN+rVV10": 2.6, "optB88-vdW": 2.09, "RPBE": 1.76}, {"member": "(101), ending 8, whose outer planes as cut, with their depths in Å, are Ni 0.0; Si 0.3; Si 1.1; Ni 1.3", "rev-vdW-DF2": 2.26, "r²SCAN+rVV10": 2.51, "optB88-vdW": 2.08, "RPBE": 1.85}, {"member": "(011), ending 1, whose outer planes as cut, with their depths in Å, are Ni2 0.0; Si2 0.2; Si2 1.1; Ni2 1.2", "rev-vdW-DF2": 2.27, "r²SCAN+rVV10": 2.57, "optB88-vdW": 2.08, "RPBE": 1.81}, {"member": "(001), ending 1, whose outer planes as cut, with their depths in Å, are Si 0.0; Ni 0.6; Ni 1.3; Si 1.9", "rev-vdW-DF2": 2.29, "r²SCAN+rVV10": 2.57, "optB88-vdW": 2.12, "RPBE": 1.85}, {"member": "(111), ending 1, whose outer planes as cut, with their depths in Å, are Si 0.0; Si 0.2; Ni 0.8; Ni 0.9", "rev-vdW-DF2": 2.29, "r²SCAN+rVV10": 2.6, "optB88-vdW": 2.1, "RPBE": 1.86}, {"member": "(111), ending 9, whose outer planes as cut, with their depths in Å, are Si 0.0; Ni2 0.2; Si 0.4; Si 0.6", "rev-vdW-DF2": 2.29, "r²SCAN+rVV10": 2.6, "optB88-vdW": 2.11, "RPBE": 1.83}, {"member": "(102), ending 8, whose outer planes as cut, with their depths in Å, are Si 0.0; Si 0.1; Si 0.2; Si 0.3", "rev-vdW-DF2": 2.32, "r²SCAN+rVV10": 2.57, "optB88-vdW": 2.14, "RPBE": 1.95}, {"member": "(011), ending 3, whose outer planes as cut, with their depths in Å, are Si2 0.0; Ni2 0.2; Ni2 1.0; Ni2 1.4", "rev-vdW-DF2": 2.35, "r²SCAN+rVV10": 2.7, "optB88-vdW": 2.18, "RPBE": 1.87}, {"member": "(111), ending 10, whose outer planes as cut, with their depths in Å, are Ni2 0.0; Si 0.2; Si 0.4; Ni 1.0", "rev-vdW-DF2": 2.36, "r²SCAN+rVV10": 2.69, "optB88-vdW": 2.17, "RPBE": 1.86}, {"member": "(011), ending 2, whose outer planes as cut, with their depths in Å, are Si2 0.0; Si2 0.9; Ni2 1.1; Ni2 1.9", "rev-vdW-DF2": 2.38, "r²SCAN+rVV10": 2.68, "optB88-vdW": 2.18, "RPBE": 1.97}, {"member": "(011), ending 6, whose outer planes as cut, with their depths in Å, are Ni2 0.0; Ni2 0.9; Si2 1.0; Si2 1.9", "rev-vdW-DF2": 2.41, "r²SCAN+rVV10": 2.73, "optB88-vdW": 2.22, "RPBE": 1.91}, {"member": "(110), ending 2, whose outer planes as cut, with their depths in Å, are Ni 0.0; Ni 0.2; Ni 0.6; Si 0.8", "rev-vdW-DF2": 2.41, "r²SCAN+rVV10": 2.77, "optB88-vdW": 2.22, "RPBE": 1.89}, {"member": "(111), ending 5, whose outer planes as cut, with their depths in Å, are Ni 0.0; Ni 0.1; Ni 0.3; Ni 0.4", "rev-vdW-DF2": 2.41, "r²SCAN+rVV10": 2.76, "optB88-vdW": 2.23, "RPBE": 1.91}, {"member": "(101), ending 3, whose outer planes as cut, with their depths in Å, are Si 0.0; Ni 0.3; Ni 1.1; Si 1.4", "rev-vdW-DF2": 2.45, "r²SCAN+rVV10": 2.74, "optB88-vdW": 2.27, "RPBE": 2.01}, {"member": "(101), ending 4, whose outer planes as cut, with their depths in Å, are Ni 0.0; Ni 0.9; Si 1.1; Ni 1.4", "rev-vdW-DF2": 2.47, "r²SCAN+rVV10": 2.81, "optB88-vdW": 2.31, "RPBE": 1.95}, {"member": "(111), ending 4, whose outer planes as cut, with their depths in Å, are Ni 0.0; Ni 0.2; Ni 0.3; Ni 0.5", "rev-vdW-DF2": 2.52, "r²SCAN+rVV10": 2.89, "optB88-vdW": 2.34, "RPBE": 2.02}, {"member": "(012), ending 1, whose outer planes as cut, with their depths in Å, are Ni 0.0; Ni 0.1; Ni 0.5; Ni 0.6", "rev-vdW-DF2": 2.53, "r²SCAN+rVV10": 2.91, "optB88-vdW": 2.35, "RPBE": 2.0}, {"member": "(001), ending 2, whose outer planes as cut, with their depths in Å, are Ni 0.0; Ni 0.7; Si 1.3; Ni 1.7", "rev-vdW-DF2": 2.54, "r²SCAN+rVV10": 2.93, "optB88-vdW": 2.36, "RPBE": 2.02}, {"member": "(100), ending 3, whose outer planes as cut, with their depths in Å, are Si 0.0; Ni 0.2; Ni 0.9; Ni 1.3", "rev-vdW-DF2": 2.54, "r²SCAN+rVV10": 2.87, "optB88-vdW": 2.37, "RPBE": 2.08}, {"member": "(102), ending 4, whose outer planes as cut, with their depths in Å, are Ni2 0.0; Ni2 0.3; Ni 0.8; Ni 1.2", "rev-vdW-DF2": 2.54, "r²SCAN+rVV10": 2.91, "optB88-vdW": 2.36, "RPBE": 2.02}, {"member": "(102), ending 1, whose outer planes as cut, with their depths in Å, are Si 0.0; Ni 0.2; Ni 0.7; Ni2 1.1", "rev-vdW-DF2": 2.55, "r²SCAN+rVV10": 2.92, "optB88-vdW": 2.38, "RPBE": 2.02}, {"member": "(111), ending 2, whose outer planes as cut, with their depths in Å, are Si 0.0; Ni 0.6; Ni 0.7; Ni 0.9", "rev-vdW-DF2": 2.55, "r²SCAN+rVV10": 2.92, "optB88-vdW": 2.36, "RPBE": 2.07}, {"member": "(011), ending 5, whose outer planes as cut, with their depths in Å, are Ni2 0.0; Ni2 0.3; Ni2 1.2; Si2 1.4", "rev-vdW-DF2": 2.58, "r²SCAN+rVV10": 2.96, "optB88-vdW": 2.41, "RPBE": 2.07}, {"member": "(110), ending 1, whose outer planes as cut, with their depths in Å, are Ni 0.0; Ni 0.4; Ni 0.6; Ni 1.0", "rev-vdW-DF2": 2.59, "r²SCAN+rVV10": 2.98, "optB88-vdW": 2.4, "RPBE": 2.07}, {"member": "(111), ending 3, whose outer planes as cut, with their depths in Å, are Ni 0.0; Ni 0.2; Ni 0.3; Ni 0.4", "rev-vdW-DF2": 2.64, "r²SCAN+rVV10": 3.05, "optB88-vdW": 2.46, "RPBE": 2.11}, {"member": "(101), ending 7, whose outer planes as cut, with their depths in Å, are Ni 0.0; Ni 0.1; Ni 0.4; Si 0.7", "rev-vdW-DF2": 2.65, "r²SCAN+rVV10": 3.02, "optB88-vdW": 2.43, "RPBE": 2.15}, {"member": "(101), ending 2, whose outer planes as cut, with their depths in Å, are Ni 0.0; Ni 0.1; Si 0.3; Ni 0.6", "rev-vdW-DF2": 2.71, "r²SCAN+rVV10": 3.09, "optB88-vdW": 2.53, "RPBE": 2.21}, {"member": "(001), ending 5, whose outer planes as cut, with their depths in Å, are Ni 0.0; Ni 0.9; Si 1.2; Ni 1.9", "rev-vdW-DF2": 2.73, "r²SCAN+rVV10": 3.14, "optB88-vdW": 2.53, "RPBE": 2.19}, {"member": "(101), ending 1, whose outer planes as cut, with their depths in Å, are Ni 0.0; Ni 0.3; Ni 0.4; Si 0.7", "rev-vdW-DF2": 2.74, "r²SCAN+rVV10": 3.16, "optB88-vdW": 2.54, "RPBE": 2.21}, {"member": "(102), ending 3, whose outer planes as cut, with their depths in Å, are Ni 0.0; Ni2 0.5; Ni 0.7; Ni 0.8", "rev-vdW-DF2": 2.76, "r²SCAN+rVV10": 3.19, "optB88-vdW": 2.58, "RPBE": 2.22}, {"member": "(100), ending 4, whose outer planes as cut, with their depths in Å, are Ni 0.0; Ni 0.6; Ni 1.1; Ni 1.7", "rev-vdW-DF2": 2.86, "r²SCAN+rVV10": 3.27, "optB88-vdW": 2.65, "RPBE": 2.33}, {"member": "(102), ending 2, whose outer planes as cut, with their depths in Å, are Ni 0.0; Ni 0.5; Ni2 0.9; Ni2 1.2", "rev-vdW-DF2": 3.09, "r²SCAN+rVV10": 3.56, "optB88-vdW": 2.9, "RPBE": 2.53}, {"member": "(011), ending 4, whose outer planes as cut, with their depths in Å, are Ni2 0.0; Ni2 0.9; Ni2 1.2; Ni2 2.0", "rev-vdW-DF2": 3.25, "r²SCAN+rVV10": 3.74, "optB88-vdW": 3.06, "RPBE": 2.69}], "agreement": {"margin": 0.03, "all methods": {"on_each_member's_sign": {"agree": 57, "disagree": 0}, "on_each_pair's_order": {"agree": 1308, "disagree": 46, "too_close_to_tell": 242}}, "r²SCAN+rVV10 against rev-vdW-DF2": {"on_each_member's_sign": {"agree": 57, "disagree": 0}, "on_each_pair's_order": {"agree": 1422, "disagree": 2, "too_close_to_tell": 172}, "mean_difference": 0.325, "mean_absolute_difference_as_percent_of_the_mean_size": 13.7, "mean_absolute_difference_in_changes_between_members_as_percent_of_their_mean_size": 25.1}, "optB88-vdW against rev-vdW-DF2": {"on_each_member's_sign": {"agree": 57, "disagree": 0}, "on_each_pair's_order": {"agree": 1424, "disagree": 0, "too_close_to_tell": 172}, "mean_difference": -0.182, "mean_absolute_difference_as_percent_of_the_mean_size": 7.6, "mean_absolute_difference_in_changes_between_members_as_percent_of_their_mean_size": 5.4}, "RPBE against rev-vdW-DF2": {"on_each_member's_sign": {"agree": 57, "disagree": 0}, "on_each_pair's_order": {"agree": 1365, "disagree": 12, "too_close_to_tell": 219}, "mean_difference": -0.475, "mean_absolute_difference_as_percent_of_the_mean_size": 20.0, "mean_absolute_difference_in_changes_between_members_as_percent_of_their_mean_size": 19.3}}}]}